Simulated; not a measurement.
{"material": "Fm-3m LaP(100) on P-4m2 AlGaAs₂(100) [zincblende (110)]", "family": "junctions of semiconductors and insulators", "design": {"substrate": "AlGaAs2", "film": "LaP", "fit": 1}, "method": "One abrupt interface between two stoichiometric slabs in vacuum, at 0 K, with the film strained to the substrate. Indices are on the axes of each space group's standard setting. Each crystal was relaxed beforehand in r²SCAN+rVV10 in VASP. The learned potential PET-MAD ranked its faces and endings, and with D3 chose the arrangement, and but for magnetic metals and some other magnets set the film's thinning and inner displacements and each slab's far face, which DFT holds as they are. r²SCAN+rVV10 in our DFT code (PAW, 480 eV, dipole correction) relaxed up to 6 Å on each side of the interface, and the same atoms of each slab alone, for up to three pairs of endings. The values are those of the pair with the highest work of separation less the cost of its two cuts, which is the potential's less what the bare slabs gain in DFT. Band edges are those of the unstrained bulk crystals in HSE06, plus any spin–orbit shift from r²SCAN in VASP, lined up by the atoms' potentials in each slab's middle, and followed to the interface along any field there.", "check_against_measurements": {"summary": "The valence offsets were compared with published measurements on 103 pairs, whatever face was measured, and the conduction offsets on 40, many of them derived from measured gaps. They were 0.91 and 0.93 eV off (root mean square). Half of the valence offsets were within 0.38 eV, but 19 missed by over 1 eV, and the worst by 3.9 eV. Sorted afterwards, those with a face that is said to be made neutral by a partly filled plane, or with a warning of a field, did no better than predicting no change, and those with a gap of over 6 eV were about 1.2 eV off. The work and the dipole are unchecked. About a fifth of the library was added after this comparison: most of its magnets, ordered alloys and semimetals, every crystal of over 24 atoms, and those with Pr, Nd or a noble gas.", "properties": {"valence offset": {"bar": "missed, with a mean error in a change of 0.92 eV, against a bar of 0.35 and 1.76 for predicting no change", "least_change_taken_as_resolved": "0.95 eV"}, "conduction offset": {"bar": "missed, with a mean error in a change of 0.70 eV, against a bar of 0.35 and 1.42 for predicting no change", "least_change_taken_as_resolved": "0.95 eV"}}}, "known_limit": "Our DFT code often warns that a k-mesh, which is shifted off Γ, lacks the crystal's symmetry. For 107 bulk crystals with that warning, the HSE06 gaps were within 0.1 eV of VASP's. Its effect on the slabs is untested.", "warnings": ["Under this face, AlGaAs₂'s ordered cell has planes with unlike shares of Ga and Al, where a random alloy's are alike. So its bare levels and the values belong to this ordering and ending, and needn't be the alloy's.", "AlGaAs₂ is a small ordered cell, which stands for a crystal whose mixed atoms are usually disordered. Its gap and band edges may differ from a random one's by a few tenths of an eV.", "Nothing tests how far the two crystals would react in time, or whether this interface could be grown. Other faces, endings or oxygen contents can give very different values."], "caution": "Some of these results are doubtful; see the notes after them.", "substrate": {"formula": "AlGaAs2", "space_group": "P-4m2", "lattice_lengths_A": [3.996, 3.996, 5.672], "face": "(100)", "cells_in_the_ending": 1, "outer_planes_before_relaxing": "AlAs, GaAs at 2.0 Å", "on_the_relaxed_bare_face": "each element's outermost atom lies at a depth of 0.0 Å for As, 0.7 Å for Al and 2.1 Å for Ga", "hse06_gap_eV": 1.75, "r2scan_rvv10_gap_without_spin_orbit_coupling_eV": 1.46, "spin_orbit_coupling_included": true, "bare_ionisation_energy_eV": 5.41, "bare_electron_affinity_eV": 3.66}, "film": {"formula": "LaP", "space_group": "Fm-3m", "lattice_lengths_A": [6.05, 6.05, 6.05], "face": "(100)", "cells_in_the_ending": 1, "outer_planes_before_relaxing": "LaP, LaP at 3.0 Å", "on_the_relaxed_bare_face": "each element's outermost atom lies at a depth of 0.0 Å for P and 0.0 Å for La", "note": "The lattice lengths are the unstrained crystal's, and the bare levels the strained film's.", "hse06_gap_eV": 0.07, "r2scan_rvv10_gap_without_spin_orbit_coupling_eV": 0.05, "spin_orbit_coupling_included": true, "bare_ionisation_energy_eV": 4.12, "bare_electron_affinity_eV": 4.04}, "fit": "6 cells of LaP(100) on 5 of AlGaAs₂(100), with [01-3] along [02-1], in 113.3 Å² and 216 atoms; the film is strained by +4.4% and −1.2% in the plane and −0.1% along its normal", "values": {"valence_offset_eV": 0.5, "conduction_offset_eV": -1.17, "work_of_separation_J_per_m2": 0.76, "shortest_distance_across_A": 2.41, "interface_dipole_eV": -0.79, "alignment": "straddling (type I), with the lower conduction edge in LaP and the higher valence edge in LaP"}, "standard_errors": {}, "definitions": {"valence_offset_eV": "The film's valence edge less the substrate's.", "conduction_offset_eV": "The film's conduction edge less the substrate's.", "work_of_separation_J_per_m2": "The energy to part the interface into two relaxed slabs, with the film still strained.", "shortest_distance_across_A": "The shortest distance between an atom of the substrate and one of the film.", "interface_dipole_eV": "How far joining raises the film's levels against the substrate's, from where a common vacuum level puts them."}, "search": ["the learned potential PET-MAD, with D3's dispersion, relaxed 32 placings of 2 pairs of endings, and has a work of separation of 0.81 J/m² for this one", "AlGaAs₂ ends, before relaxing and in one cell of its face, in AlAs, GaAs at 2.0 Å", "LaP ends, before relaxing and in one cell of its face, in LaP, LaP at 3.0 Å", "AlGaAs₂'s indices are on its ordered cell's axes, and its (100) is the (110) face of its parent zincblende"], "other_endings": ["in the same DFT with AlGaAs₂ ending in GaAs, AlAs at 2.0 Å, which ranks 0.15 J/m² behind: valence offset +0.58 eV, conduction offset −1.09 eV, dipole −0.81 eV and work of separation 0.61 J/m², with a bare ionisation energy of 5.51 eV for AlGaAs₂ and P–As nearest across (its joined cell's furthest atom, of Ga, moved 0.78 Å; less sure, for next to no gap in the joined cell)"], "bonding": "shortest distance across 2.41 Å (P–As, the film's atom first); contacts within 1.17 times their covalent radii and 0.7 Å of both atoms' shortest: P–As 0.9 per nm² at 2.41 Å, P–Al 3.5 per nm² at 2.41–2.48 Å, La–As 6.2 per nm² at 2.89–3.72 Å, La–Al 0.9 per nm² at 3.34 Å", "structure": {"cell_A": [[-7.992, 5.672, 0.0], [-3.996, -11.344, 0.0], [0.0, 0.0, 60.48]], "symbols": "Ga As Al As Ga As Al As Ga As Al As Ga As Al As Ga As Al As Ga As Al As Ga As Al As Ga As Al As Ga As Al As Ga As Al As Ga As Al As Ga As Al As Ga As Al As Ga As Al As Ga As Al As Ga As Al As Ga As Al As Ga As Al As Ga As Al As Ga As Al As Ga As Al As Ga As Al As Ga As Al As Ga As Al As Ga As Al As Ga As Al As Ga As Al As Ga As Al As Ga As Al As Ga As Al As La P La P La P La P La P La P La P La P La P La P La P La P La P La P La P La P La P La P La P La P La P La P La P La P La P La P La P La P La P La P La P La P La P La P La P La P La P La P La P La P La P La P La P La P La P La P La P La P", "substrate_atoms": 120, "positions_from_the_learned_potential_A": [[-7.99, -6.09, 8.08], [-6.0, -1.59, 7.39], [-5.99, -2.83, 9.52], [-7.99, -4.24, 9.64], [-7.99, -5.69, 11.64], [-5.99, -1.46, 11.59], [-5.99, -2.84, 13.62], [-7.99, -4.25, 13.62], [-7.99, -5.67, 15.61], [-5.99, -1.42, 15.61], [-5.99, -2.84, 17.61], [-7.99, -4.25, 17.61], [-7.99, -5.67, 19.61], [-5.99, -1.42, 19.61], [-5.99, -2.84, 21.61], [-7.99, -4.25, 21.61], [-7.99, -5.67, 23.61], [-5.99, -1.42, 23.61], [-5.99, -2.83, 25.55], [-7.97, -4.28, 25.62], [-7.98, -5.73, 27.62], [-5.99, -1.27, 27.47], [-6.07, -3.23, 28.78], [-8.05, -4.23, 29.55], [-7.99, -0.42, 8.08], [-6.0, 4.08, 7.39], [-5.99, 2.85, 9.52], [-7.99, 1.43, 9.64], [-7.99, -0.02, 11.64], [-5.99, 4.22, 11.59], [-5.99, 2.84, 13.62], [-7.99, 1.42, 13.62], [-7.99, 0.0, 15.61], [-5.99, 4.25, 15.61], [-5.99, 2.84, 17.61], [-7.99, 1.42, 17.61], [-7.99, 0.0, 19.61], [-5.99, 4.25, 19.61], [-5.99, 2.84, 21.61], [-7.99, 1.42, 21.61], [-7.99, 0.0, 23.61], [-5.99, 4.25, 23.61], [-5.98, 2.84, 25.6], [-8.02, 1.52, 25.5], [-8.05, 0.06, 27.4], [-5.97, 4.22, 27.61], [-6.23, 2.99, 29.7], [-8.0, 1.37, 29.37], [-4.0, -6.09, 8.08], [-2.0, -1.59, 7.39], [-2.0, -2.83, 9.52], [-4.0, -4.24, 9.64], [-3.99, -5.69, 11.64], [-2.0, -1.46, 11.59], [-2.0, -2.84, 13.62], [-4.0, -4.25, 13.62], [-4.0, -5.67, 15.61], [-2.0, -1.42, 15.61], [-2.0, -2.84, 17.61], [-4.0, -4.25, 17.61], [-4.0, -5.67, 19.61], [-2.0, -1.42, 19.61], [-2.0, -2.84, 21.61], [-4.0, -4.25, 21.61], [-4.0, -5.67, 23.61], [-2.0, -1.42, 23.61], [-2.03, -2.75, 25.69], [-4.0, -4.23, 25.58], [-4.11, -5.74, 27.5], [-1.98, -1.38, 27.85], [-2.12, -3.13, 29.72], [-4.16, -4.41, 29.53], [-4.0, -0.42, 8.08], [-6.0, -7.26, 7.39], [-5.99, -8.5, 9.52], [-4.0, 1.43, 9.64], [-3.99, -0.02, 11.64], [-5.99, -7.13, 11.59], [-5.99, -8.51, 13.62], [-4.0, 1.42, 13.62], [-4.0, 0.0, 15.61], [-5.99, -7.09, 15.61], [-5.99, -8.51, 17.61], [-4.0, 1.42, 17.61], [-4.0, 0.0, 19.61], [-5.99, -7.09, 19.61], [-5.99, -8.51, 21.61], [-4.0, 1.42, 21.61], [-4.0, 0.0, 23.61], [-5.99, -7.09, 23.61], [-5.99, -8.5, 25.64], [-3.98, 1.42, 25.64], [-3.93, 0.07, 27.69], [-6.03, -7.24, 27.77], [-5.67, -8.73, 29.82], [-4.07, 1.49, 29.82], [-7.99, 5.25, 8.08], [-9.99, -1.59, 7.39], [-9.99, -2.83, 9.52], [-4.0, -9.91, 9.64], [-7.99, 5.65, 11.64], [-9.99, -1.46, 11.59], [-9.99, -2.84, 13.62], [-4.0, -9.92, 13.62], [0.0, 0.0, 15.61], [-9.99, -1.42, 15.61], [-9.99, -2.84, 17.61], [-4.0, -9.92, 17.61], [0.0, 0.0, 19.61], [-9.99, -1.42, 19.61], [-9.99, -2.84, 21.61], [-4.0, -9.92, 21.61], [0.0, 0.0, 23.61], [-9.99, -1.42, 23.61], [-9.98, -2.87, 25.59], [-4.0, -9.93, 25.6], [-11.9, -5.65, 27.6], [-10.02, -1.34, 27.51], [-9.79, -2.54, 29.58], [-3.68, -10.03, 29.62], [-6.81, 4.25, 53.02], [-7.81, -8.04, 53.09], [-7.81, -8.04, 50.11], [-6.82, 4.25, 50.13], [-6.81, 4.25, 47.13], [-7.81, -8.04, 47.13], [-7.81, -8.04, 44.11], [-6.81, 4.25, 44.11], [-6.81, 4.25, 41.09], [-7.81, -8.04, 41.09], [-7.81, -8.04, 38.06], [-6.81, 4.25, 38.06], [-6.83, 4.21, 35.13], [-7.87, -8.06, 35.16], [-7.83, -7.97, 32.31], [-6.71, 4.01, 31.85], [-8.81, -1.42, 53.02], [-5.81, -2.36, 53.09], [-5.81, -2.37, 50.11], [-8.82, -1.42, 50.13], [-8.81, -1.42, 47.13], [-5.81, -2.37, 47.13], [-5.81, -2.37, 44.11], [-8.81, -1.42, 44.11], [-8.81, -1.42, 41.09], [-5.81, -2.37, 41.09], [-5.81, -2.37, 38.06], [-8.81, -1.42, 38.06], [-8.87, -1.46, 35.1], [-5.83, -2.33, 34.95], [-5.87, -2.57, 32.03], [-9.06, -1.58, 31.79], [-2.82, -3.31, 53.02], [-7.81, 1.42, 53.09], [-7.81, 1.42, 50.11], [-2.82, -3.31, 50.13], [-2.82, -3.32, 47.13], [-7.81, 1.41, 47.13], [-7.81, 1.41, 44.11], [-2.82, -3.32, 44.11], [-2.82, -3.32, 41.09], [-7.81, 1.41, 41.09], [-7.81, 1.41, 38.06], [-2.82, -3.32, 38.06], [-2.78, -3.27, 35.08], [-7.81, 1.37, 35.12], [-7.86, 1.27, 32.23], [-2.61, -3.1, 32.12], [-4.81, 0.47, 53.02], [-1.81, -0.47, 53.09], [-1.81, -0.48, 50.11], [-4.82, 0.47, 50.13], [-4.81, 0.47, 47.13], [-1.82, -0.48, 47.13], [-1.82, -0.48, 44.11], [-4.81, 0.47, 44.11], [-4.81, 0.47, 41.09], [-1.82, -0.48, 41.09], [-1.82, -0.48, 38.06], [-4.81, 0.47, 38.06], [-4.78, 0.46, 35.1], [-1.78, -0.44, 34.96], [-1.71, -0.34, 31.97], [-4.7, 0.35, 31.87], [-4.81, -8.98, 53.02], [-9.81, -4.25, 53.09], [-9.81, -4.26, 50.11], [-4.82, -8.98, 50.13], [-4.81, -8.99, 47.13], [-9.81, -4.26, 47.13], [-9.81, -4.26, 44.11], [-4.81, -8.99, 44.11], [-4.81, -8.99, 41.09], [-9.81, -4.26, 41.09], [-9.81, -4.26, 38.06], [-4.81, -8.99, 38.06], [-4.81, -8.96, 35.12], [-9.87, -4.28, 35.08], [-9.78, -4.43, 32.14], [-5.04, -8.74, 32.21], [-6.81, -5.2, 53.02], [-3.81, -6.14, 53.09], [-3.81, -6.15, 50.11], [-6.82, -5.2, 50.13], [-6.81, -5.21, 47.13], [-3.82, -6.15, 47.13], [-3.82, -6.15, 44.11], [-6.81, -5.21, 44.11], [-6.81, -5.21, 41.09], [-3.82, -6.15, 41.09], [-3.82, -6.15, 38.06], [-6.81, -5.21, 38.06], [-6.81, -5.19, 35.18], [-3.77, -6.11, 35.08], [-3.9, -6.09, 32.15], [-6.76, -5.28, 32.37]], "relaxed_positions_A": [[-7.99, -6.09, 8.08], [-6.0, -1.59, 7.39], [-5.99, -2.83, 9.52], [-7.99, -4.24, 9.64], [-7.99, -5.69, 11.64], [-5.99, -1.46, 11.59], [-5.99, -2.84, 13.62], [-7.99, -4.25, 13.62], [-7.99, -5.67, 15.61], [-5.99, -1.42, 15.61], [-5.99, -2.84, 17.61], [-7.99, -4.25, 17.61], [-7.99, -5.67, 19.61], [-5.99, -1.42, 19.61], [-5.99, -2.84, 21.61], [-7.99, -4.25, 21.61], [-7.99, -5.67, 23.61], [-5.99, -1.42, 23.61], [-5.99, -2.84, 25.56], [-7.97, -4.28, 25.61], [-7.98, -5.72, 27.62], [-5.99, -1.28, 27.48], [-6.07, -3.24, 28.79], [-8.04, -4.24, 29.57], [-7.99, -0.42, 8.08], [-6.0, 4.08, 7.39], [-5.99, 2.85, 9.52], [-7.99, 1.43, 9.64], [-7.99, -0.02, 11.64], [-5.99, 4.22, 11.59], [-5.99, 2.84, 13.62], [-7.99, 1.42, 13.62], [-7.99, 0.0, 15.61], [-5.99, 4.25, 15.61], [-5.99, 2.84, 17.61], [-7.99, 1.42, 17.61], [-7.99, 0.0, 19.61], [-5.99, 4.25, 19.61], [-5.99, 2.84, 21.61], [-7.99, 1.42, 21.61], [-7.99, 0.0, 23.61], [-5.99, 4.25, 23.61], [-5.97, 2.83, 25.61], [-8.02, 1.51, 25.5], [-8.05, 0.06, 27.4], [-5.96, 4.23, 27.62], [-6.25, 3.03, 29.73], [-7.99, 1.39, 29.36], [-4.0, -6.09, 8.08], [-2.0, -1.59, 7.39], [-2.0, -2.83, 9.52], [-4.0, -4.24, 9.64], [-3.99, -5.69, 11.64], [-2.0, -1.46, 11.59], [-2.0, -2.84, 13.62], [-4.0, -4.25, 13.62], [-4.0, -5.67, 15.61], [-2.0, -1.42, 15.61], [-2.0, -2.84, 17.61], [-4.0, -4.25, 17.61], [-4.0, -5.67, 19.61], [-2.0, -1.42, 19.61], [-2.0, -2.84, 21.61], [-4.0, -4.25, 21.61], [-4.0, -5.67, 23.61], [-2.0, -1.42, 23.61], [-2.03, -2.75, 25.71], [-4.0, -4.24, 25.58], [-4.12, -5.74, 27.5], [-1.98, -1.39, 27.85], [-2.13, -3.15, 29.71], [-4.16, -4.42, 29.54], [-4.0, -0.42, 8.08], [-6.0, -7.26, 7.39], [-5.99, -8.5, 9.52], [-4.0, 1.43, 9.64], [-3.99, -0.02, 11.64], [-5.99, -7.13, 11.59], [-5.99, -8.51, 13.62], [-4.0, 1.42, 13.62], [-4.0, 0.0, 15.61], [-5.99, -7.09, 15.61], [-5.99, -8.51, 17.61], [-4.0, 1.42, 17.61], [-4.0, 0.0, 19.61], [-5.99, -7.09, 19.61], [-5.99, -8.51, 21.61], [-4.0, 1.42, 21.61], [-4.0, 0.0, 23.61], [-5.99, -7.09, 23.61], [-5.99, -8.51, 25.64], [-3.98, 1.41, 25.63], [-3.94, 0.06, 27.7], [-6.03, -7.25, 27.76], [-5.7, -8.74, 29.83], [-4.12, 1.5, 29.82], [-7.99, 5.25, 8.08], [-9.99, -1.59, 7.39], [-9.99, -2.83, 9.52], [-4.0, -9.91, 9.64], [-7.99, 5.65, 11.64], [-9.99, -1.46, 11.59], [-9.99, -2.84, 13.62], [-4.0, -9.92, 13.62], [0.0, 0.0, 15.61], [-9.99, -1.42, 15.61], [-9.99, -2.84, 17.61], [-4.0, -9.92, 17.61], [0.0, 0.0, 19.61], [-9.99, -1.42, 19.61], [-9.99, -2.84, 21.61], [-4.0, -9.92, 21.61], [0.0, 0.0, 23.61], [-9.99, -1.42, 23.61], [-9.98, -2.87, 25.6], [-4.0, -9.94, 25.59], [-11.9, -5.64, 27.62], [-10.02, -1.34, 27.52], [-9.76, -2.52, 29.61], [-3.69, -10.0, 29.63], [-6.81, 4.25, 53.05], [-7.8, -8.04, 53.12], [-7.8, -8.04, 50.13], [-6.81, 4.25, 50.16], [-6.81, 4.24, 47.16], [-7.81, -8.05, 47.16], [-7.81, -8.05, 44.14], [-6.81, 4.24, 44.14], [-6.81, 4.24, 41.11], [-7.81, -8.05, 41.11], [-7.81, -8.05, 38.09], [-6.81, 4.24, 38.09], [-6.83, 4.2, 35.13], [-7.86, -8.06, 35.16], [-7.81, -7.99, 32.34], [-6.72, 4.01, 31.89], [-8.81, -1.42, 53.05], [-5.81, -2.37, 53.12], [-5.81, -2.37, 50.13], [-8.81, -1.42, 50.16], [-8.81, -1.43, 47.16], [-5.81, -2.37, 47.16], [-5.81, -2.37, 44.14], [-8.81, -1.43, 44.14], [-8.81, -1.43, 41.11], [-5.81, -2.37, 41.11], [-5.81, -2.37, 38.09], [-8.81, -1.43, 38.09], [-8.86, -1.47, 35.1], [-5.82, -2.34, 34.95], [-5.85, -2.57, 32.05], [-9.05, -1.59, 31.8], [-2.81, -3.31, 53.05], [-7.8, 1.41, 53.12], [-7.8, 1.41, 50.13], [-2.82, -3.31, 50.16], [-2.81, -3.32, 47.16], [-7.81, 1.41, 47.16], [-7.81, 1.41, 44.14], [-2.81, -3.32, 44.14], [-2.81, -3.32, 41.11], [-7.81, 1.41, 41.11], [-7.81, 1.41, 38.09], [-2.81, -3.32, 38.09], [-2.79, -3.28, 35.1], [-7.8, 1.35, 35.12], [-7.87, 1.24, 32.24], [-2.63, -3.13, 32.1], [-4.81, 0.47, 53.05], [-1.81, -0.48, 53.12], [-1.81, -0.48, 50.13], [-4.82, 0.47, 50.16], [-4.81, 0.46, 47.16], [-1.81, -0.48, 47.16], [-1.81, -0.48, 44.14], [-4.81, 0.46, 44.14], [-4.81, 0.46, 41.11], [-1.81, -0.48, 41.11], [-1.81, -0.48, 38.09], [-4.81, 0.46, 38.09], [-4.79, 0.45, 35.11], [-1.78, -0.45, 34.96], [-1.69, -0.35, 31.99], [-4.69, 0.36, 31.86], [-4.81, -8.98, 53.05], [-9.8, -4.26, 53.12], [-9.8, -4.26, 50.13], [-4.82, -8.99, 50.16], [-4.81, -8.99, 47.16], [-9.81, -4.26, 47.16], [-9.81, -4.26, 44.14], [-4.81, -8.99, 44.14], [-4.81, -8.99, 41.11], [-9.81, -4.26, 41.11], [-9.81, -4.26, 38.09], [-4.81, -8.99, 38.09], [-4.81, -8.97, 35.14], [-9.85, -4.3, 35.08], [-9.78, -4.45, 32.17], [-5.02, -8.76, 32.21], [-6.81, -5.2, 53.05], [-3.81, -6.15, 53.12], [-3.81, -6.15, 50.13], [-6.81, -5.2, 50.16], [-6.81, -5.21, 47.16], [-3.81, -6.16, 47.16], [-3.81, -6.16, 44.14], [-6.81, -5.21, 44.14], [-6.81, -5.21, 41.11], [-3.81, -6.16, 41.11], [-3.81, -6.16, 38.09], [-6.81, -5.21, 38.09], [-6.82, -5.18, 35.19], [-3.76, -6.12, 35.09], [-3.92, -6.08, 32.17], [-6.76, -5.3, 32.36]], "largest_force_eV_per_A": 0.035}, "notes_on_the_results": {"warnings": ["r²SCAN all but closes LaP's gap, so its edges are less sure.", "The joined cell has next to no gap in r²SCAN, so the offsets depend on how the states there are filled."]}, "run_times": ["structure search with the learned potential PET-MAD and D3 (216 atoms): 343 s on 16 vCPUs (AMD EPYC).", "r²SCAN+rVV10 potentials and edges of a bulk crystal in our DFT code, 2 runs (2 to 4 atoms): 5 to 7 s each on 16 vCPUs (AMD EPYC, Intel Xeon).", "HSE06 band edges of a bulk crystal in our DFT code, 2 runs (2 to 4 atoms): 6 to 9 s each on 16 vCPUs (AMD EPYC).", "r²SCAN+rVV10 relaxation of a slab in our DFT code, 5 runs (96 to 216 atoms): 58 to 3,075 s each on 16 vCPUs (AMD EPYC, Intel Xeon).", "r²SCAN+rVV10 single point of a slab in our DFT code, 5 runs (96 to 216 atoms): 48 to 595 s each on 16 vCPUs (AMD EPYC, Intel Xeon)."]}